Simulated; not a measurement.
{"formula": "ScZr2Ni3", "space_group": "P4/mmm", "property": "Bader charges", "method": {"name": "r²SCAN, with Bader's analysis of the density", "program": "our DFT code", "known_error": "In our tests on over 100 crystals, our DFT code's and VASP's mean charges of an element differed by 0.01 e in the median, and by about 0.3 e at most, in perchlorates, where our DFT code's match a calculation with all the electrons."}, "notes": ["Sites are numbered by element in the order of the structure's list, and are given only where an element's atoms differ by 0.05 e or more.", "A Bader charge is not an oxidation state: in a salt it's usually smaller, and in an alloy it also counts how the atoms share the space.", "Our own script averages the atoms' charges, and gives any maximum of the density on a bond between two like atoms of a non-metal or metalloid to those atoms.", "Electrons between the atoms, as in an electride, count as an atom's unless the density has a maximum there."], "structure": {"cell": {"a": 3.182, "c": 9.574}, "sites": [["Sc", "1a", 0, 0, 0], ["Zr", "2g", 0, 0, 0.3314], ["Ni", "1d", 0.5, 0.5, 0.5], ["Ni", "2h", 0.5, 0.5, 0.1726]], "relaxed_in": "r²SCAN", "starting_structure": "a guess, made by putting other elements into a known structure and scaling its cell"}, "values": {"mean_charges_e": {"Sc": 1.49, "Zr": 1.39, "Ni": -1.43}, "charges_of_unlike_sites_e": {"Ni1": -1.34, "Ni2": -1.47}, "mean_basin_volumes_Å3": {"Sc": 11.2, "Zr": 14.3, "Ni": 19.0}}, "ground_state": {"method": "r²SCAN", "program": "our DFT code", "energy_above_hull_meV_per_atom": 93, "magnetic_order": "none"}, "run_times": {"this_property": ["Our DFT code, r²SCAN single point with Bader charges (6 atoms, 968 k-points): 18 s on 4 vCPUs (AMD EPYC)."]}}